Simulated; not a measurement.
{"series": "Local modes of B_Si–v_Si in silicon, by charge", "what_changes": "the charge", "about": "These values are gathered from the members' own records, and the series may have further members that aren't given here. A pair of members is compared in the methods that have both. The methods disagree on it if two put it in opposite orders, each by more than any stated margin, and it's otherwise too close to tell if one is within that margin. Signs are counted likewise. A percentage is null where the mean size is within the margin. Agreement between methods doesn't show that they're right.", "quantities": [{"quantity": "the harmonic wavenumber of the highest local vibrational mode of the defect's light atoms and their neighbours, in cm⁻¹", "methods_and_checks": ["Plane-wave PAW DFT in VASP, by finite displacements, in cells of 64 to 224 sites. Each method relaxes the defect itself, on one fixed lattice. A mode counts as local only outside the host's phonon bands, so a defect with none may still vibrate faster than one whose mode lies in a gap between them. Another method's value is for the mode that is highest in r²SCAN, though it may not be that method's own highest. It's r²SCAN's value times their ratio, which may be from a smaller cell or fewer k-points. A small v is a vacancy. For modes of heavier atoms, r²SCAN passed a check against 45 measured lines in semiconductors, with none in an oxide. It found no mode for one. Its harmonic values of the rest were 2.0% off on average and 9% at worst, and its changes between defects in one host were 8% off, with the right sign in 269 of the 270 that were over 3%. HSE06 was about 2% off, and PBEsol and RPBE 3 to 4% too low."], "members": [{"member": "-1", "note": "In r²SCAN it lies 34% above the host's phonon bands. The light atom with the largest share is B (78%), which is nearest to Si at 2.03 Å and Si at 2.03 Å. Its spin is undecided.", "r²SCAN": 693.0, "HSE06": 703.0, "PBEsol": 690.0, "RPBE": 695.0}, {"member": "0", "note": "In r²SCAN it lies 34% above the host's phonon bands. The light atom with the largest share is B (78%), which is nearest to Si at 2.03 Å and Si at 2.03 Å.", "r²SCAN": 695.0, "HSE06": 706.0, "PBEsol": 697.0, "RPBE": 701.0}, {"member": "+1", "note": "In r²SCAN it lies 33% above the host's phonon bands. The light atom with the largest share is B (78%), which is nearest to Si at 2.04 Å and Si at 2.04 Å.", "r²SCAN": 692.0, "HSE06": 701.0, "PBEsol": 695.0, "RPBE": 694.0}], "agreement": {"margin": 10.0, "all methods": {"on_each_member's_sign": {"agree": 3, "disagree": 0}, "on_each_pair's_order": {"agree": 0, "disagree": 0, "too_close_to_tell": 3}}, "HSE06 against r²SCAN": {"on_each_member's_sign": {"agree": 3, "disagree": 0}, "on_each_pair's_order": {"agree": 0, "disagree": 0, "too_close_to_tell": 3}, "mean_difference": 10.0, "mean_absolute_difference_as_percent_of_the_mean_size": 1.4, "mean_absolute_difference_in_changes_between_members_as_percent_of_their_mean_size": null}, "PBEsol against r²SCAN": {"on_each_member's_sign": {"agree": 3, "disagree": 0}, "on_each_pair's_order": {"agree": 0, "disagree": 0, "too_close_to_tell": 3}, "mean_difference": 0.667, "mean_absolute_difference_as_percent_of_the_mean_size": 0.4, "mean_absolute_difference_in_changes_between_members_as_percent_of_their_mean_size": null}, "RPBE against r²SCAN": {"on_each_member's_sign": {"agree": 3, "disagree": 0}, "on_each_pair's_order": {"agree": 0, "disagree": 0, "too_close_to_tell": 3}, "mean_difference": 3.33, "mean_absolute_difference_as_percent_of_the_mean_size": 0.5, "mean_absolute_difference_in_changes_between_members_as_percent_of_their_mean_size": null}}}]}